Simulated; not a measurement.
{"property": "ideal tensile strength", "host": "TaN", "host_structure": "ε-phase", "load": "tension along [0 0 0 1]", "series": ["Ideal strengths of ε-phase TaN", "The ideal strength of ε-phase crystals in tension along [0 0 0 1]"], "definition": "The crystal is stretched along [0 0 0 1], which is z, with its atoms and the other five stresses relaxed. The x axis is along [2 -1 -1 0]. The ideal strength is the first peak of the true stress against the engineering strain, along a path that keeps the cell's periodicity and the symmetry that the load leaves. It is an upper bound for a crystal with no defects, and real ones usually fail far below it.", "method": "r²SCAN, PBEsol and RPBE each relaxed the crystal and followed its own path, in VASP 6.6.1 (a patched build), in a cell of 6 atoms with 1,944 k-points and Methfessel–Paxton smearing of 0.2 eV. All values are from plane waves to 600 eV and the PAW datasets Ta_sv_GW and N_GW_new. Stresses were corrected for the basis's Pulay stress. An optimiser of ours relaxed whatever the load's symmetry leaves free, until what was left should change the stress by about 1% or 0.02 GPa, though a point, even the peak, can be some 6% high where the crystal is about to give way. The highest point was then nudged, within that symmetry, and relaxed again more tightly. A fall of under 2% or 0.12 GPa isn't counted as a peak. The peak is the highest calculated point, so its strain can be off by half a step, and its stress can be about 2% low. The runs had no spin, and at the highest stress a start from parallel moments found no lower state. r²SCAN's path was tested near its highest stress, and further back if it was unstable there. The test took the phonons by finite displacements (Phonopy), at the 6 wavevectors of a supercell of 36 atoms with 162 k-points, and long waves in every direction from the elastic constants under that stress. It misses instabilities at other wavevectors, and any that has healed by that strain. Wavevectors are in the conventional cell's reciprocal vectors. A long wave's stiffness isn't given where a phonon at Γ is imaginary. There is no spin–orbit coupling, zero-point motion or temperature.", "known_errors": "On the cases calculated so far, the main method missed its check against published measurements, most of them taken from abstracts or at second hand: the limit in tension should be at least the strength of the best whiskers, nanowires and sheets, and was 2.4 times that at the median of 31 axes. But it was over 10% below in 5, mostly fcc metals along [1 1 0], whose measurements are themselves doubtful. Over all, the order was right in 84% of the pairs whose measurements differ by over 30%. In a sample of cases, a finer k-mesh with less smearing moved most peaks by under 1%, but several metals' by up to 7%. Where a curve pauses, the mesh can also decide whether that pause counts as the first peak, and so change the value severalfold. Single points in a second code, our DFT code, on the same structures gave most peak stresses within 2%, and all over 1 GPa within 6%. A metal's first slope is less certain than its peak. ", "peak_stress_GPa": {"r2SCAN": 79.5, "PBEsol": 78.5, "RPBE": 69.2}, "agreement": "The methods span 10.3 GPa, or 14% of their mean size.", "strain_at_the_peak_percent": {"r2SCAN": 32.5, "PBEsol": 32.5, "RPBE": 32.5}, "how_the_path_ends": {"r2SCAN, PBEsol and RPBE": "The stress passes through a smooth peak."}, "earlier_instability": "In r²SCAN the path becomes unstable at about 17.9% strain and 63.3 GPa, which is 80% of its highest stress, by a soft phonon at q = (0.667, -0.333, 0.5). Beyond that the crystal would leave this path. It may fail there, or turn into a less symmetric form that carries more, which wasn't followed.", "peak_stress_over_modulus_under_this_load_r2SCAN": 0.129, "unstrained_crystal": {"space_group": "P-62m (189)", "conventional_cell_to_which_the_indices_refer": {"r2SCAN": {"a_ang": 5.201, "c_ang": 2.909, "gamma": 120.0}, "PBEsol": {"a_ang": 5.182, "c_ang": 2.896, "gamma": 120.0}, "RPBE": {"a_ang": 5.252, "c_ang": 2.936, "gamma": 120.0}}, "modulus_under_this_load_from_the_elastic_constants_r2SCAN_GPa": 618, "the_same_from_a_parabola_through_the_path's_first_three_points_r2SCAN_GPa": 615, "structure_r2SCAN": {"cell_ang": [[5.201, 0.0, 0.0], [-2.6, 4.504, 0.0], [0.0, 0.0, 2.909]], "atoms_ang": ["Ta 0.000 0.000 0.000", "Ta 0.000 3.003 1.455", "Ta 2.600 1.501 1.455", "N 2.041 0.000 0.000", "N -1.020 1.768 0.000", "N 1.580 2.737 0.000"]}}, "path_r2SCAN": {"columns": ["strain_percent", "stress_GPa", "energy_meV_per_atom", "volume_change_percent", "strain_along_x_percent", "strain_along_y_percent", "the_Ta–N_bond_that_stretches_most_ang"], "rows": ["0.0 | -0.01 | 0.0 | 0.0 | 0.0 | 0.0 | 2.164", "1.0 | 6.0 | 2.1 | 0.6 | -0.2 | -0.2 | 2.171", "2.5 | 14.5 | 13.0 | 1.4 | -0.5 | -0.5 | 2.182", "5.0 | 26.9 | 49.5 | 2.9 | -1.0 | -1.0 | 2.201", "7.5 | 36.9 | 104.8 | 4.3 | -1.5 | -1.5 | 2.22", "10.0 | 45.2 | 175.3 | 5.6 | -2.0 | -2.0 | 2.24", "12.5 | 51.9 | 257.7 | 7.1 | -2.4 | -2.4 | 2.262", "15.0 | 57.5 | 349.6 | 8.5 | -2.9 | -2.9 | 2.283", "17.5 | 62.7 | 449.9 | 10.1 | -3.2 | -3.2 | 2.307", "20.0 | 67.1 | 557.5 | 11.9 | -3.4 | -3.4 | 2.332", "22.5 | 70.9 | 671.4 | 13.8 | -3.6 | -3.6 | 2.358", "25.0 | 74.1 | 790.6 | 15.6 | -3.8 | -3.8 | 2.384", "27.5 | 76.7 | 914.1 | 17.7 | -3.9 | -3.9 | 2.411", "30.0 | 78.6 | 1041.0 | 19.5 | -4.1 | -4.1 | 2.438", "32.5 | 79.5 | 1169.9 | 21.5 | -4.2 | -4.2 | 2.465", "35.0 | 79.1 | 1298.6 | 23.2 | -4.5 | -4.5 | 2.491", "37.5 | 78.4 | 1425.7 | 24.7 | -4.8 | -4.8 | 2.517", "40.0 | 77.1 | 1550.4 | 26.2 | -5.1 | -5.1 | 2.542"]}, "tests_of_stability_r2SCAN": {"columns": ["strain_percent", "lowest_phonon", "stiffness_of_the_softest_long_wave_GPa"], "rows": ["17.5 | 1.70 THz at q = (0, 0, 0.5) | 65.3", "20.0 | 4.59i THz at q = (0.667, -0.333, 0.5) | 39.7", "22.5 | 7.20i THz at q = (0.667, -0.333, 0.5) | –", "25.0 | 9.19i THz at q = (0.667, -0.333, 0.5) | –", "27.5 | 10.85i THz at q = (0.667, -0.333, 0.5) | –"]}, "path_PBEsol_strain_percent_and_stress_GPa": "0.0 0.01; 1.0 5.93; 2.5 14.2; 5.0 26.7; 7.5 36.6; 10.0 44.7; 12.5 51.6; 15.0 57.1; 17.5 62.1; 20.0 66.7; 22.5 70.6; 25.0 74.0; 27.5 76.8; 30.0 78.2; 32.5 78.5; 35.0 78.5; 37.5 78.0; 40.0 76.9", "path_RPBE_strain_percent_and_stress_GPa": "0.0 0.0; 1.0 5.41; 2.5 13.0; 5.0 24.2; 7.5 33.1; 10.0 40.4; 12.5 46.3; 15.0 51.1; 17.5 55.3; 20.0 59.1; 22.5 62.3; 25.0 65.1; 27.5 67.3; 30.0 68.9; 32.5 69.2; 35.0 68.8; 37.5 68.3; 40.0 67.2", "at_the_highest_stress_r2SCAN": {"space_group": "P-62m (189)", "stresses_xx_yy_zz_yz_xz_xy_GPa_tension_positive": [-0.03, -0.03, 79.5, 0.0, 0.0, 0.0], "bonds_in_the_cell_with_their_lengths_unstrained_and_here_ang": ["12 Ta–N: 2.16 to 2.47", "3 Ta–N: 2.04 to 1.95"], "structure": {"cell_ang": [[4.981, 0.0, 0.0], [-2.49, 4.313, 0.0], [0.0, 0.0, 3.855]], "atoms_ang": ["Ta 0.000 0.000 0.000", "Ta 0.000 2.876 1.927", "Ta 2.490 1.438 1.927", "N 1.947 0.000 0.000", "N -0.973 1.686 0.000", "N 1.517 2.628 0.000"]}}, "run_times": ["r²SCAN relaxation of the crystal, in VASP (6 atoms): 400 s on 32 vCPUs (Intel Xeon).", "r²SCAN relaxations along the path, in VASP, 2 runs (6 atoms): 307 to 1,288 s each on 32 vCPUs (AMD EPYC).", "r²SCAN single point at the peak, and a trial of moments, in VASP (6 atoms): 192 s on 32 vCPUs (AMD EPYC).", "r²SCAN phonons and stiffness of the unstrained crystal, in VASP (36 atoms): 3,948 s on 32 vCPUs (Intel Xeon).", "r²SCAN phonons and stiffness of the strained crystal, in VASP, 5 runs (36 atoms): 6,695 to 10,060 s each on 32 vCPUs (AMD EPYC, Intel Xeon).", "PBEsol relaxation of the crystal, in VASP (6 atoms): 101 s on 32 vCPUs (AMD EPYC).", "PBEsol relaxations along the path, in VASP (6 atoms): 940 s on 32 vCPUs (AMD EPYC).", "RPBE relaxation of the crystal, in VASP (6 atoms): 130 s on 32 vCPUs (AMD EPYC).", "RPBE relaxations along the path, in VASP (6 atoms): 915 s on 32 vCPUs (AMD EPYC)."]}